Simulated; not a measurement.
{"material": "P6₃/mmc Zr(0001) on P-3m1 Ba₅Nb₄O₁₅(0001)", "family": "metals on semiconductors and insulators", "design": {"substrate": "Ba5Nb4O15", "film": "Zr", "fit": 1}, "method": "One abrupt interface between two stoichiometric slabs in vacuum, at 0 K, with the film strained to the substrate. The bulk runs that line the slabs up are on that build too, but HSE06's edges are from an earlier one, and keep the places that they have there against the middle of r²SCAN+rVV10's gap. Indices are on the axes of each space group's standard setting. Each crystal was relaxed beforehand in r²SCAN+rVV10 in VASP. The learned potential PET-MAD ranked its faces and endings, and with D3 chose the arrangement, and but for magnetic metals and some other magnets set the film's thinning and inner displacements and each slab's far face, which DFT holds as they are. On earlier builds of our DFT code (PAW, 480 eV, dipole correction), r²SCAN+rVV10 first relaxed up to 6 Å on each side of the interface, and the same atoms of each slab alone, for up to three pairs of endings. The values are those of the pair with the highest work of separation less the cost of its two cuts, which is the potential's less what the bare slabs gain in DFT. Band edges are those of the unstrained bulk crystals in HSE06, plus any spin–orbit shift, lined up by the atoms' potentials in each slab's middle, and followed to the interface along any field there. The spin–orbit shifts of Ba₅Nb₄O₁₅ are from r²SCAN in VASP.", "check_against_measurements": {"summary": "The barriers were compared with published measurements on 249 pairs, whatever face was measured and with a pair's two barriers related by its measured gap, and were 0.45 eV off for electrons and 0.53 for holes (root mean square), with the largest misses on wide gaps. Their differences between two substrates under one metal beat predicting none, though for electrons only narrowly without the gaps of over 5 eV, but those between two metals on one substrate didn't: they were 0.44 eV off against 0.38, though 70% of those measured at 0.2 eV or more had the right sign. The works were compared with those of 62 pairs, mostly from liquid drops on ceramics or glass and then raised by 28% (the median by which the solid metals' calculated surface energies exceed their liquids' measured surface tensions), and were 0.76 J/m² too high on average, most of all on nitrides, SiC and diamond, and their differences were worse than predicting none (1.04 against 0.54 J/m²). The dipole is unchecked. Where two metals' barriers were calculated to differ by 0.65 eV or more, the measured difference was typically a third of that, so a ranking of metals is the calculation's, and may not hold in real contacts. The 25 electron barriers that were calculated at 0.6 eV or less, with 1.5 eV or more for holes, were 0.5 eV too low on average. About a fifth of the library was added after this comparison: most of its magnets, ordered alloys and semimetals, every crystal of over 24 atoms, and those with Pr, Nd or a noble gas. Eleven electron barriers with those metals, seven of them Cr's, were then 0.77 eV off, or 0.43 without Cr on BN, which was 2.2 eV too low. Three more were stopped unfinished.", "properties": {"electron barrier": {"bar": "missed, with an error in a change of substrate of 0.63 eV, against a bar of 0.40 and 1.31 for predicting no change", "least_change_taken_as_resolved": "0.65 eV"}, "hole barrier": {"bar": "missed, with an error in a change of substrate of 0.80 eV, against a bar of 0.40 and 1.71 for predicting no change", "least_change_taken_as_resolved": "0.8 eV"}}, "failed": {"a barrier's change between two metals on one substrate": "an error of 0.44 eV, against a bar of 0.40 and 0.38 for predicting no change", "work of separation": "an error in a change of 1.04 J/m², against a bar of 0.45 and 0.54 for predicting no change"}}, "known_limit": "Against measurements of liquid metals on crystals with a gap, this method's works of separation did worse than predicting no change. They are those of ideal, clean faces, and can be many times the measured ones, above all on diamond, SiC and nitrides.", "warnings": ["Nothing tests how far the two crystals would react in time, or whether this interface could be grown. Other faces, endings or oxygen contents can give very different values."], "caution": "Some of these results are doubtful; see the notes after them.", "substrate": {"formula": "Ba5Nb4O15", "space_group": "P-3m1", "lattice_lengths_A": [5.789, 5.789, 11.753], "face": "(0001)", "cells_in_the_ending": 1, "outer_planes_before_relaxing": "Ba, O₃ at 0.5 Å, Nb at 1.3 Å, BaO₃ at 2.7 Å", "on_the_relaxed_bare_face": "each element's outermost atom lies at a depth of 0.0 Å for Ba, 0.3 Å for O and 1.1 Å for Nb", "hse06_gap_eV": 4.1, "r2scan_rvv10_gap_without_spin_orbit_coupling_eV": 3.18, "spin_orbit_coupling_included": true, "bare_ionisation_energy_eV": 5.92, "bare_electron_affinity_eV": 1.82}, "film": {"formula": "Zr", "space_group": "P6_3/mmc", "lattice_lengths_A": [3.236, 3.236, 5.14], "face": "(0001)", "cells_in_the_ending": 1, "outer_planes_before_relaxing": "Zr, Zr at 2.6 Å", "note": "The lattice lengths are the unstrained crystal's, and the bare levels the strained film's.", "bare_work_function_eV": 4.3}, "fit": "3 cells of Zr(0001) on 1 of Ba₅Nb₄O₁₅(0001), with [01-10] along [11-20], in 29.0 Å² and 63 atoms; the film is strained by +3.3% and +3.3% in the plane and −2.1% along its normal", "values": {"electron_barrier_eV": 0.51, "hole_barrier_eV": 3.59, "work_of_separation_J_per_m2": 2.37, "shortest_distance_across_A": 2.19, "interface_dipole_eV": 1.96}, "standard_errors": {}, "definitions": {"electron_barrier_eV": "The substrate's conduction edge less the Fermi level.", "hole_barrier_eV": "The Fermi level less the substrate's valence edge.", "work_of_separation_J_per_m2": "The energy to part the interface into two relaxed slabs, with the film still strained.", "shortest_distance_across_A": "The shortest distance between an atom of the substrate and one of the film.", "interface_dipole_eV": "How far joining raises the film's levels against the substrate's, from where a common vacuum level puts them."}, "search": ["the learned potential PET-MAD, with D3's dispersion, relaxed 32 placings, and has a work of separation of 2.71 J/m² for this one", "Ba₅Nb₄O₁₅ ends, before relaxing and in one cell of its face, in Ba, O₃ at 0.5 Å, Nb at 1.3 Å, BaO₃ at 2.7 Å", "Zr ends, before relaxing and in one cell of its face, in Zr, Zr at 2.6 Å"], "other_endings": [], "bonding": "shortest distance across 2.19 Å (Zr–O, the film's atom first); contacts within 1.17 times their covalent radii and 0.7 Å of both atoms' shortest: Zr–O 20.7 per nm² at 2.19–2.31 Å, Zr–Nb 3.4 per nm² at 2.93 Å, Zr–Ba 3.4 per nm² at 2.95 Å", "structure": {"cell_A": [[5.789, 0.0, 0.0], [-2.894, 5.013, 0.0], [0.0, 0.0, 48.0]], "symbols": "Ba O O O Nb Ba O O O Nb Ba O O O Nb O O O Ba Nb O O O Ba Ba O O O Nb Ba O O O Nb Ba O O O Nb O O O Ba Nb O O O Ba Zr Zr Zr Zr Zr Zr Zr Zr Zr Zr Zr Zr Zr Zr Zr", "substrate_atoms": 48, "positions_from_the_learned_potential_A": [[0.0, 3.35, 7.37], [2.9, 3.38, 7.63], [1.41, 0.83, 7.63], [4.37, 0.81, 7.63], [-0.0, 0.0, 8.45], [2.89, 1.67, 9.69], [-0.0, 1.72, 9.94], [1.41, 4.15, 9.94], [-1.41, 4.16, 9.94], [0.0, 3.34, 10.99], [0.0, 0.0, 12.22], [4.34, 2.51, 12.22], [1.45, 2.51, 12.22], [2.89, -0.0, 12.22], [2.89, 1.67, 13.46], [2.89, 3.32, 14.48], [1.47, 0.85, 14.48], [4.32, 0.85, 14.48], [-0.0, 3.34, 14.68], [0.0, 0.0, 15.95], [-0.0, 1.65, 16.78], [1.47, 4.19, 16.78], [-1.47, 4.19, 16.78], [2.89, 1.67, 17.26], [-0.0, 3.34, 18.93], [2.89, 3.37, 19.41], [1.43, 0.82, 19.41], [4.36, 0.82, 19.41], [0.0, 0.0, 20.24], [2.89, 1.67, 21.52], [-0.0, 1.7, 21.71], [1.43, 4.17, 21.71], [-1.43, 4.17, 21.71], [-0.0, 3.34, 22.73], [0.0, 0.0, 23.97], [4.34, 2.51, 23.97], [1.45, 2.51, 23.97], [2.89, -0.0, 23.97], [2.9, 1.67, 25.12], [2.89, 3.34, 26.32], [1.45, 0.84, 26.32], [4.34, 0.84, 26.31], [0.0, 3.34, 26.33], [0.0, 0.0, 27.51], [0.0, 1.66, 28.77], [1.46, 4.19, 28.78], [-1.46, 4.18, 28.77], [2.89, 1.68, 28.53], [0.01, 3.35, 40.63], [0.98, 1.68, 38.25], [0.01, 3.35, 35.68], [0.6, 1.68, 33.14], [-0.0, 3.35, 30.13], [0.01, 0.01, 40.63], [-1.92, 3.35, 38.25], [0.01, 0.01, 35.68], [-1.74, 3.67, 33.14], [-0.0, 0.01, 30.35], [2.9, 1.68, 40.63], [3.87, 0.01, 38.25], [2.9, 1.68, 35.68], [1.15, 4.7, 33.14], [2.89, 1.68, 31.57]], "relaxed_positions_A": [[0.0, 3.35, 7.37], [2.9, 3.38, 7.63], [1.41, 0.83, 7.63], [4.37, 0.81, 7.63], [-0.0, 0.0, 8.45], [2.89, 1.67, 9.69], [-0.0, 1.72, 9.94], [1.41, 4.15, 9.94], [-1.41, 4.16, 9.94], [0.0, 3.34, 10.99], [0.0, 0.0, 12.22], [4.34, 2.51, 12.22], [1.45, 2.51, 12.22], [2.89, 0.0, 12.22], [2.89, 1.67, 13.46], [2.89, 3.32, 14.48], [1.47, 0.85, 14.48], [4.32, 0.85, 14.48], [0.0, 3.34, 14.68], [0.0, 0.0, 15.95], [0.0, 1.65, 16.78], [1.47, 4.19, 16.78], [-1.47, 4.19, 16.78], [2.89, 1.67, 17.26], [0.0, 3.34, 18.93], [2.89, 3.37, 19.41], [1.43, 0.82, 19.41], [4.36, 0.82, 19.41], [0.0, 0.0, 20.24], [2.89, 1.67, 21.52], [0.0, 1.7, 21.71], [1.43, 4.17, 21.71], [-1.43, 4.17, 21.71], [0.0, 3.34, 22.73], [0.0, 0.0, 23.97], [4.34, 2.51, 23.97], [1.45, 2.51, 23.97], [2.89, 0.0, 23.97], [2.9, 1.67, 25.12], [2.89, 3.34, 26.31], [1.45, 0.83, 26.31], [4.35, 0.84, 26.31], [0.0, 3.34, 26.36], [0.0, -0.0, 27.48], [0.01, 1.62, 28.77], [1.49, 4.2, 28.77], [-1.49, 4.19, 28.78], [2.9, 1.67, 28.55], [0.01, 3.35, 40.6], [0.98, 1.68, 38.22], [0.01, 3.35, 35.65], [0.66, 1.68, 33.13], [-0.01, 3.35, 30.16], [0.01, 0.01, 40.6], [-1.92, 3.35, 38.22], [0.01, 0.01, 35.65], [-1.77, 3.62, 33.15], [-0.0, 0.0, 30.41], [2.9, 1.68, 40.6], [3.87, 0.01, 38.22], [2.9, 1.68, 35.65], [1.13, 4.76, 33.15], [2.92, 1.67, 31.49]], "largest_force_eV_per_A": 0.04}, "notes_on_the_results": {"warnings": [""]}, "run_times": ["structure search with the learned potential PET-MAD and D3 (63 atoms): 164 s on 16 vCPUs (AMD EPYC).", "r²SCAN+rVV10 potentials and edges of a bulk crystal in our DFT code (24 atoms): 6 s on 16 vCPUs (AMD EPYC).", "HSE06 band edges of a bulk crystal in our DFT code (24 atoms): 9 s on 60 vCPUs (AMD EPYC).", "r²SCAN+rVV10 relaxation of a slab in our DFT code, 2 runs (48 to 63 atoms): 96 to 323 s each on 16 vCPUs (AMD EPYC, Intel Xeon).", "r²SCAN+rVV10 single point of a slab in our DFT code, 2 runs (48 to 63 atoms): 35 to 124 s each on 16 vCPUs (AMD EPYC).", "r²SCAN+rVV10 relaxation of a slab in our DFT code (15 atoms): 71 s on 16 vCPUs (AMD EPYC).", "r²SCAN+rVV10 single point of a slab in our DFT code (15 atoms): 44 s on 16 vCPUs (AMD EPYC).", "r²SCAN+rVV10 single point of a slab in our DFT code (63 atoms): 126 s on 16 vCPUs (Intel Xeon).", "r²SCAN+rVV10 single point of a slab in our DFT code, 3 runs (15 to 48 atoms): 25 to 67 s each on 8 vCPUs (AMD EPYC).", "potentials and band edges of a bulk crystal in our DFT code, in r²SCAN+rVV10 (24 atoms): 9 s on 16 vCPUs (AMD EPYC).", "r²SCAN+rVV10 relaxation of a slab in our DFT code (15 atoms): 30 s on 8 vCPUs (AMD EPYC).", "HSE06 band edges of Ba₅Nb₄O₁₅, at listed points and over the zone, in our DFT code (24 atoms): 21 s on 16 vCPUs (AMD EPYC)."]}